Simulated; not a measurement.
{"formula": "LuSI", "space_group": "Pmmn", "property": "band gap", "method": {"name": "HSE06, without phonons or spin–orbit coupling, but for the values that name the coupling", "program": "dft", "known_error": "In our tests on 150 semiconductors to which it gave 1 to 4 eV, HSE06 missed the measured gap by 0.3 eV on average, and was up to about 1 eV too narrow in ionic ones."}, "notes": ["The change that spin–orbit coupling makes to the gap is from HSE06 made self-consistent with it.", "In our tests on 16 gaps under 4 eV, HSE06 with the coupling was 0.2 eV narrower than measured on average, and it can be 1 eV narrower in an ionic crystal."], "caution": "The crystal's structure or ground state is in some doubt; see the notes after the results.", "values": {"band_gap_eV": 3.41, "gap_type": "direct", "valence_top_at": "Γ", "conduction_bottom_at": "Γ", "least_direct_gap_eV": 3.41, "band_gap_with_spin_orbit_eV": 3.21, "least_direct_gap_with_spin_orbit_eV": 3.21}, "structure": {"origin_choice": 2, "cell": {"a": 4.053, "b": 5.239, "c": 9.077}, "sites": [["Lu", "2a", 0.25, 0.25, 0.1178], ["S", "2b", 0.25, 0.75, 0.075], ["I", "2b", 0.25, 0.75, 0.6433]], "relaxed_in": "r²SCAN+rVV10", "starting_structure": "a guess, made by putting other elements into another crystal's structure, and relaxing or resizing it with learned potentials"}, "ground_state": {"method": "r²SCAN+rVV10", "program": "dft", "energy_above_hull_meV_per_atom": 0, "band_gap_eV": 2.83, "band_gap_with_spin_orbit_eV": 2.65, "magnetic_order": "none"}, "notes_on_the_results": {"notes": ["The remaining notes are on the crystal's structure and ground state.", "Learned potentials relaxed some other structures of this formula and put them higher, and DFT didn't calculate them, so one may still be lower."]}, "run_times": {"this_property": ["HSE06 single point with band energies (6 atoms, 64 k-points, bands at 3 k-points): 18 s on 16 vCPUs (Intel Xeon).", "HSE06 single point (6 atoms, 16 k-points): 8 s on 16 vCPUs (Intel Xeon).", "HSE06+SOC single point (6 atoms, 16 k-points): 46 s on 16 vCPUs (Intel Xeon).", "Together these used 19 vCPU-minutes."]}}